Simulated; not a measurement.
{"reaction": "OsO4 + SiH4 → OsO2(SiH3O)(OH)", "what": "[3+2] addition in the gas: the H–SiH3 bond of SiH4 splits between two oxo ligands, which reduces the Os.", "about": "One reaction of two uncharged molecules in the gas. The first is a precursor for atomic layer or chemical vapour deposition, a fragment of one or the product of its earlier exchanges, and the other a co-reactant, etchant, by-product or radical that it may meet. Such reactions run where doses overlap, and are only analogues of those on a surface. The reaction was listed by rule, so the same pair may react faster in another way, and its molecules may never have been made. Each is taken as a monomer, though some, such as BH3 and many of Al's, dimerise. Formulas show which atoms are joined, and no multiple bonds.", "method": {"program": "PySCF 2.15.1, in Gaussian basis sets with density fitting. Elements beyond Kr have scalar-relativistic core potentials, and lighter ones no relativity.", "search": "The learned potential OrbMol-v2 searched each molecule's shapes, conformers and spins. It sought the path from random guesses with the bonds half made, and by drawing the free molecules together, and followed each saddle down on both sides. Isomers of one complex are taken to interconvert freely.", "structures": "The lowest few forms of each molecule and the lowest path's saddles were relaxed in ωB97X-D3(BJ), in def2-TZVP with def2-SVP on C and H. So were that path's intermediates, and the reactants' complex and the deepest one where the potential binds them by over 34 kJ/mol, in one whole spin. That functional also gave the harmonic vibrations (by finite differences), the dipoles, the Mayer bond orders and the Hirshfeld charges, whose free atoms are spherical, spin-restricted Hartree–Fock ones.", "energies": "Single points on those structures in def2-TZVPD, with no counterpoise correction. ωB97M-V is the main method, and each molecule has the spin that is lowest in it. Open shells are unrestricted, and so is a singlet saddle, pair's complex or molecule with a partly filled d shell, where ωB97X-D3(BJ) finds that lower. Those states were tested for stability only in that functional, from which the others start. The d⁰ molecules of Cr, Ru and Os were tested too, unless a doubt says otherwise, but are taken as open shells only where all four functionals prefer that by 8 kJ/mol or more, since exact exchange favours it. Other singlet molecules are restricted and untested. r²SCAN has no exact exchange, and usually puts barriers too low. Spin–orbit coupling is left out, but for the levels of free O, OH and halogen atoms, which are from separate first-order PBE0 runs in our DFT code.", "CCSD(T)": "On restricted Hartree–Fock orbitals with a frozen core, in def2-TZVPP, plus MP2's change on going to def2-QZVPP. It isn't extrapolated to a complete basis. Transition metals' outer s and p shells, and the d shells of Ga to Br and In to I, are correlated in these valence bases with no counterpoise correction, which overbinds their saddles and complexes (by up to 26 kJ/mol, or 39%, in a few tests in MP2).", "thermal_terms": "Ideal gases at 1 bar, of rigid rotors with unscaled harmonic vibrations, each in one conformer. The entropy of modes under about 100 cm⁻¹ is damped by Grimme's formula. All the methods share these terms.", "rates": "Transition-state theory from the free reactants over each saddle, with Eckart's tunnelling. That is in series with their meeting, as hard spheres 5 Å across, and with the products' parting, by detailed balance with such a meeting (or for a single product, with its falling apart at kT/h). They're forward rates, in the limit of high pressure, with any complex in a steady state. An error of 10 kJ/mol changes one eightfold at 300 °C. The shared entropies' error can be tenfold too, and isn't in the spread."}, "known_errors": ["Against measurements on small molecules, ωB97M-V missed three of our five marks. Its reaction enthalpies are off by 7 kJ/mol on average (8%) in 27 cases with no transition metal, which passed, and by 20 (24%) in 14 with one, which missed. Its 16 rates of abstraction are off threefold on average, which passed. Its 12 other rates are off twentyfold, and their changes between like cases by 106%, which missed. The worst are its only two of transition metals: Ti(NMe2)4 with NH3 is ten million times too slow, for no known reason, and Fe(CO)4 with H2, which changes spin, 20,000 times too fast. Its 20 activation energies are off by 7 kJ/mol (42%), which missed. In that order CCSD(T), which lacks that Ti case, is off by 6%, 16%, elevenfold, eightfold and 21%. Four more cases have no calculated rate. Nearly all the rates are of silanes and germanes, and none is of Mo, W, Ru, Rh or Ir, nor of an exchange between centres, a silylation, an addition to an oxo or a transfer of O.", "In 47 random cases with a rate, most of them small, a separate search from other random starts gave one over ten times higher in 1 (2%), by 300,000 times, and over ten times lower in 2.", "DFT refines only the potential's lowest saddle for a stage, unless that fails. "], "molecules": {"OsO4": {"spin": "singlet", "charges_e": ["Os +0.97"], "dipole_D": 0.0, "symmetry_number": 12}, "SiH4": {"spin": "singlet", "reacting_bonds": ["H–Si 1.48 Å, order 0.96"], "dipole_D": 0.0, "symmetry_number": 12}, "OsO2(SiH3O)(OH)": {"spin": "singlet", "reacting_bonds": ["H–O 0.98 Å, order 0.94", "Si–O 1.67 Å, order 1.04"], "charges_e": ["Os +0.77", "Si +0.38"], "dipole_D": 2.14, "symmetry_number": 1}}, "the_parted_bond_in_the_product": "H–Si 3.69 Å, order 0.00", "reaction_enthalpy_at_298_K_kJ_mol": {"ωB97M-V": -238.6, "PW6B95-D3(BJ)": -202.9, "PBE0-D3(BJ)": -192.9, "r²SCAN-D4": -139.2, "CCSD(T)": -180.3, "range": "99.4 kJ/mol, 52% of their mean size", "signs": "agree"}, "of_which_zero_point_kJ_mol": 16.6, "reaction_entropy_at_298_K_J_mol_K": -110.8, "ωB97M-V_reaction_free_energy_at_1_bar_kJ_mol": {"100 °C": -196.7, "200 °C": -184.8, "300 °C": -173.1, "400 °C": -161.5}, "paths": [{"whole_spin": "singlet", "tries": 192, "path": "The lowest found. A lower one may exist.", "stages": [{"saddle_between": "the reactants' complex and the product, by descents in DFT", "imaginary_mode_cm-1": "891i", "enthalpy_over_the_free_reactants_at_298_K_kJ_mol": {"ωB97M-V": 72.0, "PW6B95-D3(BJ)": 61.9, "PBE0-D3(BJ)": 55.8, "r²SCAN-D4": 57.1, "CCSD(T)": 71.3, "range": "16.2 kJ/mol, 25% of their mean size", "signs": "agree"}, "of_which_zero_point_kJ_mol": 0.9, "entropy_at_298_K_J_mol_K": -126.0, "parting": ["H–Si 1.63 Å, order 0.62"], "forming": ["H–O 1.44 Å, order 0.26", "Si–O 2.27 Å, order 0.33"], "other_bonds_between_the_two": ["Os–Si 3.52 Å, order 0.14"], "charge_on_the_first_reactants_atoms_e": -0.05, "structure_Å": "Os 0.00 0.00 0.00; O -0.25 1.67 0.02; O 1.26 -0.45 -1.10; O 0.18 -0.75 1.50; O -1.20 -0.80 -0.96; Si -0.70 -1.88 -2.89; H -1.33 -3.06 -2.24; H 0.54 -1.19 -2.11; H -1.69 -0.96 -3.51; H 0.17 -2.40 -3.99"}]}], "rates": {"°C": [100, 200, 300, 400], "log10_rate_constant_cm3_per_molecule_and_s": {"ωB97M-V": [-22.9, -20.7, -19.2, -18.1], "PW6B95-D3(BJ)": [-21.5, -19.5, -18.2, -17.3], "PBE0-D3(BJ)": [-20.6, -18.9, -17.7, -16.8], "r²SCAN-D4": [-20.8, -19.0, -17.8, -16.9], "CCSD(T)": [-22.8, -20.6, -19.1, -18.0], "range": [2.3, 1.8, 1.5, 1.3]}, "ωB97M-V_log10_chance_per_collision": [-13.5, -11.3, -9.9, -8.8], "ωB97M-V_limited_at_300_°C_by": "a saddle", "ωB97M-V_tunnelling_factor_at_the_highest_saddle": [1.7, 1.4, 1.2, 1.2]}, "doubts": ["A single product has to lose its energy in collisions, so at a reactor's low pressure the rate can be far lower, or the product may fall apart in another way."], "run_times": ["search over shapes, conformers and spins, with the learned potential OrbMol-v2, 3 runs (5 to 10 atoms): 13 to 46 s each on 4 vCPUs (AMD EPYC, Intel Xeon).", "ωB97X-D3(BJ) relaxations and vibrations, and single points in four functionals, in PySCF, 3 runs (5 to 10 atoms): 267 to 1,652 s each on 8 vCPUs (AMD EPYC, Intel Xeon).", "ωB97X-D3(BJ) relaxations and vibrations, and single points in four functionals, in PySCF (5 atoms): 24 s on 4 vCPUs (AMD EPYC).", "search for a reaction's path, with the learned potential OrbMol-v2, 2 runs (10 atoms): 189 to 293 s each on 16 vCPUs (AMD EPYC).", "ωB97X-D3(BJ) saddle search and vibrations, and single points in four functionals, in PySCF (10 atoms): 805 s on 8 vCPUs (AMD EPYC).", "CCSD(T) in a triple-zeta basis, and MP2 in that and a quadruple-zeta one, in PySCF, 2 runs (10 atoms): 986 to 1,094 s each on 16 vCPUs (AMD EPYC).", "CCSD(T) in a triple-zeta basis, and MP2 in that and a quadruple-zeta one, in PySCF (5 atoms): 226 s on 8 vCPUs (Intel Xeon).", "CCSD(T) in a triple-zeta basis, and MP2 in that and a quadruple-zeta one, in PySCF (5 atoms): 38 s on 4 vCPUs (AMD EPYC)."]}